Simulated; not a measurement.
{"series": "Ordered monolayers: R–NH₂ → RNH₂*; bare Re(0001); 4.36 molecules per nm²", "what_changes": "the tail", "about": "These values are gathered from the members' own records, and the series may have further members that aren't given here. A pair of members is compared in the methods that have both. The methods disagree on it if two put it in opposite orders, each by more than any stated margin, and it's otherwise too close to tell if one is within that margin. Signs are counted likewise. A percentage is null where the mean size is within the margin. Agreement between methods doesn't show that they're right.", "quantities": [{"quantity": "the energy of the equation, per molecule, in eV", "methods_and_checks": ["Plane-wave PAW DFT in VASP 6.6.1, at 0 K with no vibrations. rev-vdW-DF2 relaxed the structures, and r²SCAN+rVV10, optB88-vdW and BEEF-vdW are single points on those. These calculations missed our marks against measured monolayers, as their changes of work function are off by 69 to 87%, mostly too negative, and their energies are unchecked. A second, harder search of 55 random layers found a packing over 0.1 eV lower for 3 of them, by up to 0.3 eV (16%). It moved their changes of work function, which depend strongly on the packing, by about 0.14 eV (12%) on average, and by up to 1.6 eV."], "members": [{"member": "R = butyl", "rev-vdW-DF2": -1.24, "r²SCAN+rVV10": -1.31, "optB88-vdW": -1.33, "BEEF-vdW": -0.87}, {"member": "R = phenyl", "note": "Not every molecule has a bond to the face, going by distances. A ring has leant over, and binds the metal through its own carbons, so its values are unlike an upright layer's, which in BEEF-vdW is often the lower.", "rev-vdW-DF2": -1.55, "r²SCAN+rVV10": -1.75, "optB88-vdW": -1.44, "BEEF-vdW": -0.87}, {"member": "R = octyl", "rev-vdW-DF2": -1.54, "r²SCAN+rVV10": -1.64, "optB88-vdW": -1.78, "BEEF-vdW": -1.04}, {"member": "R = dodecyl", "rev-vdW-DF2": -1.93, "r²SCAN+rVV10": -2.04, "optB88-vdW": -2.3, "BEEF-vdW": -1.34}, {"member": "R = octadecyl", "rev-vdW-DF2": -2.39, "r²SCAN+rVV10": -2.5, "optB88-vdW": -2.98, "BEEF-vdW": -1.71}], "agreement": {"margin": 0.1, "all methods": {"on_each_member's_sign": {"agree": 5, "disagree": 0}, "on_each_pair's_order": {"agree": 8, "disagree": 1, "too_close_to_tell": 1}}, "r²SCAN+rVV10 against rev-vdW-DF2": {"on_each_member's_sign": {"agree": 5, "disagree": 0}, "on_each_pair's_order": {"agree": 9, "disagree": 0, "too_close_to_tell": 1}, "mean_difference": -0.118, "mean_absolute_difference_as_percent_of_the_mean_size": 6.8, "mean_absolute_difference_in_changes_between_members_as_percent_of_their_mean_size": 10.0}, "optB88-vdW against rev-vdW-DF2": {"on_each_member's_sign": {"agree": 5, "disagree": 0}, "on_each_pair's_order": {"agree": 9, "disagree": 0, "too_close_to_tell": 1}, "mean_difference": -0.236, "mean_absolute_difference_as_percent_of_the_mean_size": 16.2, "mean_absolute_difference_in_changes_between_members_as_percent_of_their_mean_size": 62.5}, "BEEF-vdW against rev-vdW-DF2": {"on_each_member's_sign": {"agree": 5, "disagree": 0}, "on_each_pair's_order": {"agree": 8, "disagree": 0, "too_close_to_tell": 2}, "mean_difference": 0.564, "mean_absolute_difference_as_percent_of_the_mean_size": 32.6, "mean_absolute_difference_in_changes_between_members_as_percent_of_their_mean_size": 29.7}}}, {"quantity": "the change of work function, in eV", "methods_and_checks": ["Plane-wave PAW DFT in VASP 6.6.1, at 0 K with no vibrations. rev-vdW-DF2 relaxed the structures, and r²SCAN+rVV10, optB88-vdW and BEEF-vdW are single points on those. These calculations missed our marks against measured monolayers, as their changes of work function are off by 69 to 87%, mostly too negative, and their energies are unchecked. A second, harder search of 55 random layers found a packing over 0.1 eV lower for 3 of them, by up to 0.3 eV (16%). It moved their changes of work function, which depend strongly on the packing, by about 0.14 eV (12%) on average, and by up to 1.6 eV."], "members": [{"member": "R = butyl", "rev-vdW-DF2": -2.8, "r²SCAN+rVV10": -2.93, "optB88-vdW": -2.79, "BEEF-vdW": -2.74}, {"member": "R = phenyl", "note": "Not every molecule has a bond to the face, going by distances. A ring has leant over, and binds the metal through its own carbons, so its values are unlike an upright layer's, which in BEEF-vdW is often the lower.", "rev-vdW-DF2": -2.74, "r²SCAN+rVV10": -2.86, "optB88-vdW": -2.7, "BEEF-vdW": -2.62}, {"member": "R = octyl", "rev-vdW-DF2": -2.86, "r²SCAN+rVV10": -2.99, "optB88-vdW": -2.85, "BEEF-vdW": -2.83}, {"member": "R = dodecyl", "rev-vdW-DF2": -2.85, "r²SCAN+rVV10": -2.97, "optB88-vdW": -2.84, "BEEF-vdW": -2.81}, {"member": "R = octadecyl", "rev-vdW-DF2": -2.9, "r²SCAN+rVV10": -3.03, "optB88-vdW": -2.89, "BEEF-vdW": -2.87}], "agreement": {"margin": 0.3, "all methods": {"on_each_member's_sign": {"agree": 5, "disagree": 0}, "on_each_pair's_order": {"agree": 0, "disagree": 0, "too_close_to_tell": 10}}, "r²SCAN+rVV10 against rev-vdW-DF2": {"on_each_member's_sign": {"agree": 5, "disagree": 0}, "on_each_pair's_order": {"agree": 0, "disagree": 0, "too_close_to_tell": 10}, "mean_difference": -0.126, "mean_absolute_difference_as_percent_of_the_mean_size": 4.5, "mean_absolute_difference_in_changes_between_members_as_percent_of_their_mean_size": null}, "optB88-vdW against rev-vdW-DF2": {"on_each_member's_sign": {"agree": 5, "disagree": 0}, "on_each_pair's_order": {"agree": 0, "disagree": 0, "too_close_to_tell": 10}, "mean_difference": 0.016, "mean_absolute_difference_as_percent_of_the_mean_size": 0.6, "mean_absolute_difference_in_changes_between_members_as_percent_of_their_mean_size": null}, "BEEF-vdW against rev-vdW-DF2": {"on_each_member's_sign": {"agree": 5, "disagree": 0}, "on_each_pair's_order": {"agree": 0, "disagree": 0, "too_close_to_tell": 10}, "mean_difference": 0.056, "mean_absolute_difference_as_percent_of_the_mean_size": 2.0, "mean_absolute_difference_in_changes_between_members_as_percent_of_their_mean_size": null}}}]}